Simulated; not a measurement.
{"film": "amorphous InGaZnO₄ of low density (5.53 g/cm³)", "defect": "one added Cl", "series": "Added Cl atoms in amorphous InGaZnO₄ of low density (5.53 g/cm³), from site to site", "method": "Plane-wave PAW DFT in our DFT code, at the one k-point (¼, ¼, ¼) and at the film's own fixed lattice. r²SCAN found the structures, with the middle of a smooth cutoff at 330 eV in the searches and then at 540 eV. HSE06, DD-PBE0 and HISS are single points at those structures, at 510 eV. DD-PBE0 has 1/ε∞ = 0.292 of exact exchange, by the film's calculated ε∞, and HISS is a double range-separated hybrid. An even number of electrons was relaxed without spin, and then tested for a lower magnetic state in r²SCAN, but not in the hybrids. \"HSE06, relaxed\" is no single point, but has each structure converged again in HSE06. At each charge DFT relaxed starting structures about the site. Where a first round of those gave a form of the wanted sort, with an even number of electrons, a learned potential proposed more. The lowest form of that sort was taken, which needn't be the lowest in the cell. Where hops were searched, it then settled, step by step, into any lower minimum that it reaches with its charge kept, either over less than 0.2 eV or, if that minimum is no hop away, by a way no higher than its lowest hop. The film wasn't annealed about it. Only the ion Cl⁻ was searched, between the film's atoms or in the place of an O that it pushes out. The first starts lay within about 3.5 Å of the chosen O, and were followed wherever they relaxed to. A hop moves the defect by over 1.5 Å, or changes which anions are bonded to each other. It keeps its charge all the way, and in r²SCAN has a barrier back of at least 0.15 eV. Ways on which the charge leaves for a band weren't aimed at, and don't count. A move of under 2.5 Å counts only if the ion both loses a metal and gains one. Changing places with an O was hardly searched. A hop may only cross the void that it's in, and leaving that can take several times as much, so the lowest doesn't show how mobile it is. A hop's barrier is r²SCAN's highest saddle over the start, with no zero-point energy or correction for images. Where it has several, those within 0.1 eV of that one were tested too, and some lower ones, as where its prefactor is large. Its rate adds the waiting time over any of them that lengthens the wait by a quarter or more in some method. An untested one may still be the slowest. A rate is along that one way, and counts no time in any minimum but the start. A hop's end may fall further. A single hop may be undone, so these aren't the activation energies of diffusion. Climbing-image nudged elastic bands (NEBs) ran towards the likeliest neighbouring minima. A saddle was sought at each hump, and any that converged was relaxed down both sides, until saddles, or NEBs with no hump, joined the two ends, or a few rounds had run. The lowest hops found are given, with each sort of end in turn. Rates are from harmonic transition-state theory with quantum modes and no thermal expansion, times Skodje and Truhlar's tunnelling factor for a parabolic barrier. A prefactor is one saddle's rate divided by exp(−barrier/kT), so it includes the zero-point energy, which the barrier leaves out. Every method's rate has r²SCAN's prefactor, in which any other mode within 15 cm⁻¹ of zero counts as 15. The modes are the whole cell's, at the lower cutoff. Structures and charges are r²SCAN's. A way that was still unjoined after a few rounds of NEBs was dropped, unless those put it under every joined hop, in which case more were run. In, Ga and Zn count as bonded to O, F or N within 2.65, 2.35 and 2.5 Å, and to Cl within 0.35 more. Two anions are bonded within 2.1 Å, or 2.3 with Cl. A metal's count of O leaves out an added O₂. Its bond to O is broken or made if it passes that length by 0.15 Å on both sides.", "film's_making": "The film is modelled by 8 cubic, periodic and stoichiometric cells of 168 atoms, with no surface and no hydrogen of their own. A learned potential cooled each from a melt, at 10 K/ps from 1,900 to 700 K, in a swollen box that it then released, which left it less dense, with wider voids. r²SCAN relaxed the cells to zero pressure, though a cube keeps a shear stress of about 1 GPa, and aged them: it put a vacancy (neutral, and +2) or a proton at each O, or a hydride beside each metal atom, relaxed, undid that and relaxed again, and kept any form that was over 0.04 eV lower with no O–O or metal–metal bond. A wider search can still find lower ones. A sputtered or ALD film isn't made so, and its structure may differ.", "known_errors": "At 14 sites of seven such defects in two compositions, r²SCAN's search was repeated with about twice the starts and paths. Two, of F and Cl in an O's place, found lower starts and hadn't ended. Of the others' 14 lowest barriers, eight stayed within 0.05 eV, and six fell, by 3 to 23%, so a lower hop is often missed. Converged again in cells four times as large, in r²SCAN at the lower cutoff, 13 barriers moved by 0.06 eV (root mean square; 4% of their mean), and one of them by about 20%. Another, which moves 26 atoms, didn't converge there. At the same structures, 94 r²SCAN barriers, none of them O₂'s, differed in VASP by 0.05 eV (root mean square; 4% of their mean), and the oxide ion's by 9%. Against the RPA at the same structures, 131 barriers of F, Cl, N₂ and the oxide ion differed by 8% in r²SCAN, 4% in HSE06, 5% in DD-PBE0 and 14% in HISS (root mean squares, over their mean of 1.3 eV). These defects' prefactors weren't tested, and nor was the harmonic approximation.", "lab_check": "We know of no measured barrier or rate that is surely this defect's, so these values are unchecked.", "cell": {"atoms": "In24 Ga24 Zn24 O96", "side_Å": 13.19, "film's_density_g/cm³": 5.53}, "site": "cell 8, site 85, an O that was chosen at random, apart from its cell's others", "charges": [{"charge": "−1", "start": {"it_is": "a chloride ion", "its_anions": [{"atom": "Cl", "its_metals_(and_how_many_O_each_has)": "Zn at 2.23 Å (3 O), Zn at 2.44 Å (3 O)", "Bader_charge_e": -0.64}]}, "search": "42 relaxations at neighbouring places, 46 NEBs and 37 saddles, some of which may be the same", "hops": [{"hop": "Cl moves to another place", "its_move_Å": 3.42, "its_metals": {"kept": "Zn", "lost": "Zn", "gained": "Zn"}, "saddles_on_the_way": 5, "film's_change": {"furthest_move": "Cl by 3.42 Å", "move_over_0.5_Å": "1 Cl, 2 Zn and 1 O", "bonds_broken": "1 Zn–O", "bonds_made": "1 Ga–O and 2 Zn–O"}, "saddle": {"its_unstable_mode_moves_most": "Cl", "its_anions": [{"atom": "Cl", "its_metals_(and_how_many_O_each_has)": "Zn at 2.31 Å (4 O)", "Bader_charge_e": -0.68}], "atoms_within_3.5_Å_of_the_moving_Cl_xyz": "Cl 0.00 0.00 0.00; Zn -2.10 -0.14 0.96; O -2.46 -1.37 -0.68; Zn -1.07 -2.76 -0.14; O 2.71 1.24 -0.35; Zn 0.89 2.87 0.97; O -1.56 0.80 2.64; Ga -2.22 -0.58 -2.33; O -0.66 -0.91 -3.21", "imaginary_wavenumber_cm⁻¹": 107}, "end": {"it_is": "a chloride ion", "its_anions": [{"atom": "Cl", "its_metals_(and_how_many_O_each_has)": "Zn at 2.27 Å (4 O), Zn at 2.45 Å (4 O)", "Bader_charge_e": -0.64}]}, "end_over_the_start_eV": {"r²SCAN": 0.77, "HSE06": 0.92, "DD-PBE0": 0.93, "HISS": 1.02, "HSE06, relaxed": 0.92}, "barrier_eV": {"r²SCAN": 1.15, "HSE06": 1.28, "DD-PBE0": 1.3, "HISS": 1.42, "HSE06, relaxed": 1.28}, "barrier's_range_across_methods": {"eV": 0.27, "percent_of_their_mean": 21}, "repeats": [{"method": "r²SCAN in VASP 6.6.1, with its usual PAW potentials (In_d, Ga_d, Zn, O and Cl), at 600 eV and at the same k-point and structures. Where a filled level lies within 0.5 eV of the conduction edge, the lower of a singlet and a triplet is taken. A charged cell's PBEsol start warns of BRMIX, as it begins from neutral atoms.", "barrier_eV": 1.14}], "zero-point_change_eV": -0.02, "rates": {"100 °C": {"prefactor_THz": 3.9, "log10_of_the_rate_per_second": {"r²SCAN": -2.9, "HSE06": -4.7, "DD-PBE0": -4.9, "HISS": -6.6, "HSE06, relaxed": -4.7}, "range_in_decades": 3.7}, "250 °C": {"prefactor_THz": 3.4, "log10_of_the_rate_per_second": {"r²SCAN": 1.5, "HSE06": 0.2, "DD-PBE0": 0.0, "HISS": -1.2, "HSE06, relaxed": 0.2}, "range_in_decades": 2.6}, "400 °C": {"prefactor_THz": 3.3, "log10_of_the_rate_per_second": {"r²SCAN": 3.9, "HSE06": 2.9, "DD-PBE0": 2.8, "HISS": 1.9, "HSE06, relaxed": 2.9}, "range_in_decades": 2.0}}}, {"hop": "Cl moves to another place", "its_move_Å": 3.06, "its_metals": {"kept": "none", "lost": "Zn2", "gained": "Ga2"}, "saddles_on_the_way": 5, "film's_change": {"furthest_move": "Cl by 3.06 Å", "move_over_0.5_Å": "1 Cl, 3 Zn, 3 O and 1 In", "bonds_broken": "1 In–O and 3 Zn–O", "bonds_made": "1 In–O, 1 Ga–O and 5 Zn–O"}, "saddle": {"its_unstable_mode_moves_most": "Zn", "its_anions": [{"atom": "Cl", "its_metals_(and_how_many_O_each_has)": "Ga at 2.38 Å (4 O), Zn at 2.73 Å (3 O)", "Bader_charge_e": -0.68}], "atoms_within_3.5_Å_of_the_moving_Cl_xyz": "Cl 0.00 0.00 0.00; Ga 1.12 1.74 -1.17; Zn 0.98 -2.00 1.57; O 2.13 0.29 -1.98; O -1.00 0.56 2.72; O 0.43 3.10 0.01; O 2.28 -2.16 0.14; Ga 3.00 -0.71 -0.73", "imaginary_wavenumber_cm⁻¹": 56}, "end": {"it_is": "a chloride ion", "its_anions": [{"atom": "Cl", "its_metals_(and_how_many_O_each_has)": "Ga at 2.36 Å (4 O), Ga at 2.43 Å (4 O)", "Bader_charge_e": -0.64}]}, "end_over_the_start_eV": {"r²SCAN": 1.41, "HSE06": 1.45, "DD-PBE0": 1.45, "HISS": 1.53, "HSE06, relaxed": 1.44}, "barrier_eV": {"r²SCAN": 1.63, "HSE06": 1.66, "DD-PBE0": 1.68, "HISS": 1.8, "HSE06, relaxed": 1.66}, "barrier's_range_across_methods": {"eV": 0.17, "percent_of_their_mean": 10}, "zero-point_change_eV": -0.02, "rates": {"100 °C": {"prefactor_THz": 8.2, "log10_of_the_rate_per_second": {"r²SCAN": -9.2, "HSE06": -9.4, "DD-PBE0": -9.8, "HISS": -11.5, "HSE06, relaxed": -9.5}, "range_in_decades": 2.3}, "250 °C": {"prefactor_THz": 7.5, "log10_of_the_rate_per_second": {"r²SCAN": -2.9, "HSE06": -3.1, "DD-PBE0": -3.3, "HISS": -4.5, "HSE06, relaxed": -3.1}, "range_in_decades": 1.6}, "400 °C": {"prefactor_THz": 7.2, "log10_of_the_rate_per_second": {"r²SCAN": 0.6, "HSE06": 0.5, "DD-PBE0": 0.3, "HISS": -0.7, "HSE06, relaxed": 0.4}, "range_in_decades": 1.3}}}], "barriers_of_the_other_hops_that_were_found,_in_r²SCAN_at_the_lower_cutoff_eV": [1.86, 2.22, 2.85], "notes": ["While its hops were searched, it settled 0.21 eV under the first search's lowest form, in r²SCAN, and they start from there."]}], "note_on_the_runs": "A run of rough relaxations has up to four, with the time of all and the steps of the longest.", "run_times": ["rough r²SCAN relaxations of a search, in our DFT code, 12 runs (169 atoms): 174 to 1,641 s each on 4 vCPUs (AMD EPYC, Intel Xeon).", "rough r²SCAN bands, with their saddles and descents, in our DFT code, 46 runs (169 atoms): 250 to 11,640 s each on 4 vCPUs (AMD EPYC, AMD EPYC 9755, Intel Xeon).", "r²SCAN saddle search and single point, in our DFT code, 2 runs (169 atoms): 274 to 338 s each on 8 vCPUs (AMD EPYC, AMD EPYC 9755).", "single points in HSE06, DD-PBE0, HISS, with the search for lower states, in our DFT code, 4 runs (169 atoms): 40 to 44 s each on one H100.", "HSE06 saddle search and single point, in our DFT code, 2 runs (169 atoms): 31 to 34 s each on one H100.", "r²SCAN relaxation and single point, in our DFT code, 2 runs (169 atoms): 289 to 304 s each on 8 vCPUs (AMD EPYC 9755).", "HSE06 relaxation and single point, in our DFT code, 2 runs (169 atoms): 24 s each on one H100.", "the whole cell's rough r²SCAN force constants, by finite differences, in our DFT code, 3 runs (169 atoms): 182 to 208 s each on one H100."]}